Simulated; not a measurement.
{"series": "Wet etching by HO₂⁻, as an oxidant, with 3 further water molecules: Si–H, with H or CH₃ on the centre", "what_changes": "the number of CH₃ groups on the centre", "about": "These values are gathered from the members' own records, and the series may have further members that aren't given here. A pair of members is compared in the methods that have both. The methods disagree on it if two put it in opposite orders, each by more than any stated margin, and it's otherwise too close to tell if one is within that margin. Signs are counted likewise. A percentage is null where the mean size is within the margin. Agreement between methods doesn't show that they're right.", "quantities": [{"quantity": "the free-energy barrier at 25 °C, in kJ/mol, as the largest rise from the separate reactants, their complex or an intermediate", "methods_and_checks": ["Each cluster is a free molecule, whose name gives the bond that breaks after a dash, or as atoms 1 and 2 of its SMILES, and one step's rate isn't a film's etch rate. The functionals' values are def2-TZVPD single points by PySCF 2.15.1, in SMD water unless another continuum is named, on B3LYP-D4's structures, which a learned potential proposed, and with B3LYP-D4's vibrations. Any CCSD(T) is Psi4 1.11's DLPNO, with MP2's correction to the basis limit and ωB97M-V's solvation. The separate reactants are the cluster alone, and the etchant with its waters, each at 1 mol/L but for water, which is pure. Every method's barrier is along the path whose top is the lowest found by ωB97M-V, though it may start from a minimum beside that path, and every method's highest free energy is on that same path, which needn't be the lowest by the other methods. These calculations missed their check against measurements. ωB97M-V's barriers are 13 kJ/mol (17%) off on average for molecules in water, and order 49 of 53 clearly different pairs rightly, but its differences are about as far off as the measured ones are large. Against films' etch rates it's 27 kJ/mol (30%) off for Si, Ge and their compounds, and 44 (54%) too low for metals' oxides. It orders only 24 of 35 clear pairs of films rightly, and wrongly makes nitride faster than silica in dilute HF, and Ge slower than Si in H₂O₂.", "In our oxidations by peroxides, ωB97M-V is on average 14 kJ/mol (about 12% of the barrier) above CCSD(T) at 100 highest saddles whose O–O is over 1.7 Å, by up to 49, but on average level with it at 292 shorter ones. So a barrier with a long O–O is probably too high, and its choice between two mechanisms with unlike O–O lengths is unreliable.", "The products' complex is the lowest oxidised form that was found, which may lie further steps beyond the last saddle."], "members": [{"member": "SiH₃–H", "note": "Oxidation in several steps.", "ωB97M-V": 95.7, "PBE0-D3(BJ)": 79.9, "r²SCAN-D4": 48.9, "LC-ωPBE-D3(BJ)": 118.3, "CCSD(T)": 83.9, "ωB97M-V in C-PCM": 88.5}, {"member": "SiH₂(CH₃)–H", "note": "Oxidation in several steps.", "ωB97M-V": 101.0, "PBE0-D3(BJ)": 86.9, "r²SCAN-D4": 56.5, "LC-ωPBE-D3(BJ)": 124.1, "CCSD(T)": 88.9, "ωB97M-V in C-PCM": 94.0}, {"member": "SiH(CH₃)₂–H", "note": "Oxidation in one step.", "ωB97M-V": 104.0, "PBE0-D3(BJ)": 91.0, "r²SCAN-D4": 61.3, "LC-ωPBE-D3(BJ)": 127.9, "CCSD(T)": 90.6, "ωB97M-V in C-PCM": 96.9}, {"member": "Si(CH₃)₃–H", "note": "Oxidation in several steps.", "ωB97M-V": 124.9, "PBE0-D3(BJ)": 117.6, "LC-ωPBE-D3(BJ)": 151.1, "CCSD(T)": 122.2, "ωB97M-V in C-PCM": 117.5}]}, {"quantity": "the path's highest free energy above the separate reactants at 25 °C, in kJ/mol", "methods_and_checks": ["Each cluster is a free molecule, whose name gives the bond that breaks after a dash, or as atoms 1 and 2 of its SMILES, and one step's rate isn't a film's etch rate. The functionals' values are def2-TZVPD single points by PySCF 2.15.1, in SMD water unless another continuum is named, on B3LYP-D4's structures, which a learned potential proposed, and with B3LYP-D4's vibrations. Any CCSD(T) is Psi4 1.11's DLPNO, with MP2's correction to the basis limit and ωB97M-V's solvation. The separate reactants are the cluster alone, and the etchant with its waters, each at 1 mol/L but for water, which is pure. Every method's barrier is along the path whose top is the lowest found by ωB97M-V, though it may start from a minimum beside that path, and every method's highest free energy is on that same path, which needn't be the lowest by the other methods. These calculations missed their check against measurements. ωB97M-V's barriers are 13 kJ/mol (17%) off on average for molecules in water, and order 49 of 53 clearly different pairs rightly, but its differences are about as far off as the measured ones are large. Against films' etch rates it's 27 kJ/mol (30%) off for Si, Ge and their compounds, and 44 (54%) too low for metals' oxides. It orders only 24 of 35 clear pairs of films rightly, and wrongly makes nitride faster than silica in dilute HF, and Ge slower than Si in H₂O₂.", "In our oxidations by peroxides, ωB97M-V is on average 14 kJ/mol (about 12% of the barrier) above CCSD(T) at 100 highest saddles whose O–O is over 1.7 Å, by up to 49, but on average level with it at 292 shorter ones. So a barrier with a long O–O is probably too high, and its choice between two mechanisms with unlike O–O lengths is unreliable.", "The products' complex is the lowest oxidised form that was found, which may lie further steps beyond the last saddle."], "members": [{"member": "SiH₃–H", "ωB97M-V": 95.7, "PBE0-D3(BJ)": 79.9, "r²SCAN-D4": 48.9, "LC-ωPBE-D3(BJ)": 118.3, "CCSD(T)": 83.9, "ωB97M-V in C-PCM": 88.5}, {"member": "SiH₂(CH₃)–H", "ωB97M-V": 101.0, "PBE0-D3(BJ)": 86.9, "r²SCAN-D4": 56.5, "LC-ωPBE-D3(BJ)": 124.1, "CCSD(T)": 88.9, "ωB97M-V in C-PCM": 94.0}, {"member": "SiH(CH₃)₂–H", "ωB97M-V": 104.0, "PBE0-D3(BJ)": 91.0, "r²SCAN-D4": 61.3, "LC-ωPBE-D3(BJ)": 127.9, "CCSD(T)": 90.6, "ωB97M-V in C-PCM": 96.9}, {"member": "Si(CH₃)₃–H", "ωB97M-V": 124.9, "PBE0-D3(BJ)": 117.6, "LC-ωPBE-D3(BJ)": 151.1, "CCSD(T)": 122.2, "ωB97M-V in C-PCM": 117.5}]}]}